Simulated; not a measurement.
{"formula": "Zr2PdN", "space_group": "Cmcm", "property": "Bader charges", "method": {"name": "r²SCAN, with Bader's analysis of the density", "program": "our DFT code", "known_error": "In our tests on over 100 crystals, our DFT code's and VASP's mean charges of an element differed by 0.01 e in the median, and by about 0.3 e at most, in perchlorates, where our DFT code's match a calculation with all the electrons."}, "notes": ["Sites are numbered by element in the order of the structure's list, and are given only where an element's atoms differ by 0.05 e or more.", "A Bader charge is not an oxidation state: in a salt it's usually smaller, and in an alloy it also counts how the atoms share the space.", "Our own script averages the atoms' charges, and gives any maximum of the density on a bond between two like atoms of a non-metal or metalloid to those atoms.", "Electrons between the atoms, as in an electride, count as an atom's unless the density has a maximum there."], "values": {"mean_charges_e": {"Zr": 1.61, "Pd": -1.25, "N": -1.97}, "charges_of_unlike_sites_e": {"Zr1": 1.69, "Zr2": 1.54}, "mean_basin_volumes_Å3": {"Zr": 13.9, "Pd": 21.6, "N": 12.3}}, "structure": {"cell": {"a": 3.238, "b": 16.731, "c": 4.567}, "sites": [["Zr", "4c", 0, 0.1001, 0.25], ["Zr", "4c", 0, 0.2897, 0.25], ["Pd", "4c", 0, 0.4552, 0.25], ["N", "4c", 0, 0.6961, 0.25]], "relaxed_in": "r²SCAN", "starting_structure": "a guess, made by putting other elements into a structure that a learned potential had relaxed, and scaling its cell"}, "ground_state": {"method": "r²SCAN", "program": "our DFT code", "energy_above_hull_meV_per_atom": 46, "magnetic_order": "none"}, "run_times": {"this_property": ["Our DFT code, r²SCAN single point with Bader charges (8 atoms, 825 k-points): 26 s on 4 vCPUs (AMD EPYC)."]}}